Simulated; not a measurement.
{"series": "Ordered monolayers: R = octyl; bare Ru(0001); 4.54 molecules per nm²", "what_changes": "the head", "about": "These values are gathered from the members' own records, and the series may have further members that aren't given here. A pair of members is compared in the methods that have both. The methods disagree on it if two put it in opposite orders, each by more than any stated margin, and it's otherwise too close to tell if one is within that margin. Signs are counted likewise. A percentage is null where the mean size is within the margin. Agreement between methods doesn't show that they're right.", "quantities": [{"quantity": "the energy of the equation, per molecule, in eV", "methods_and_checks": ["Plane-wave PAW DFT in VASP 6.6.1, at 0 K with no vibrations. rev-vdW-DF2 relaxed the structures, and r²SCAN+rVV10, optB88-vdW and BEEF-vdW are single points on those. These calculations missed our marks against measured monolayers, as their changes of work function are off by 69 to 87%, mostly too negative, and their energies are unchecked. A second, harder search of 55 random layers found a packing over 0.1 eV lower for 3 of them, by up to 0.3 eV (16%). It moved their changes of work function, which depend strongly on the packing, by about 0.14 eV (12%) on average, and by up to 1.6 eV."], "members": [{"member": "R–COOH → RCOO* + ½ H₂", "rev-vdW-DF2": -1.97, "r²SCAN+rVV10": -2.16, "optB88-vdW": -2.32, "BEEF-vdW": -1.47}, {"member": "R–OH → RO* + ½ H₂", "rev-vdW-DF2": -1.35, "r²SCAN+rVV10": -1.46, "optB88-vdW": -1.64, "BEEF-vdW": -0.88}, {"member": "R–PO(OH)₂ → RPO₃* + H₂", "rev-vdW-DF2": -2.52, "r²SCAN+rVV10": -2.75, "optB88-vdW": -2.86, "BEEF-vdW": -1.79}, {"member": "R–PO(OH)₂ → RPO₃H* + ½ H₂", "rev-vdW-DF2": -2.68, "r²SCAN+rVV10": -3.02, "optB88-vdW": -3.02, "BEEF-vdW": -1.9}, {"member": "R–SH → RS* + ½ H₂", "rev-vdW-DF2": -2.77, "r²SCAN+rVV10": -2.97, "optB88-vdW": -2.93, "BEEF-vdW": -2.16}, {"member": "R–SO₃H → RSO₃* + ½ H₂", "rev-vdW-DF2": -2.4, "r²SCAN+rVV10": -2.75, "optB88-vdW": -2.74, "BEEF-vdW": -1.78}], "agreement": {"margin": 0.1, "all methods": {"on_each_member's_sign": {"agree": 6, "disagree": 0}, "on_each_pair's_order": {"agree": 12, "disagree": 0, "too_close_to_tell": 3}}, "r²SCAN+rVV10 against rev-vdW-DF2": {"on_each_member's_sign": {"agree": 6, "disagree": 0}, "on_each_pair's_order": {"agree": 13, "disagree": 0, "too_close_to_tell": 2}, "mean_difference": -0.237, "mean_absolute_difference_as_percent_of_the_mean_size": 10.4, "mean_absolute_difference_in_changes_between_members_as_percent_of_their_mean_size": 18.0}, "optB88-vdW against rev-vdW-DF2": {"on_each_member's_sign": {"agree": 6, "disagree": 0}, "on_each_pair's_order": {"agree": 13, "disagree": 0, "too_close_to_tell": 2}, "mean_difference": -0.303, "mean_absolute_difference_as_percent_of_the_mean_size": 13.3, "mean_absolute_difference_in_changes_between_members_as_percent_of_their_mean_size": 11.8}, "BEEF-vdW against rev-vdW-DF2": {"on_each_member's_sign": {"agree": 6, "disagree": 0}, "on_each_pair's_order": {"agree": 13, "disagree": 0, "too_close_to_tell": 2}, "mean_difference": 0.618, "mean_absolute_difference_as_percent_of_the_mean_size": 27.1, "mean_absolute_difference_in_changes_between_members_as_percent_of_their_mean_size": 24.1}}}, {"quantity": "the change of work function, in eV", "methods_and_checks": ["Plane-wave PAW DFT in VASP 6.6.1, at 0 K with no vibrations. rev-vdW-DF2 relaxed the structures, and r²SCAN+rVV10, optB88-vdW and BEEF-vdW are single points on those. These calculations missed our marks against measured monolayers, as their changes of work function are off by 69 to 87%, mostly too negative, and their energies are unchecked. A second, harder search of 55 random layers found a packing over 0.1 eV lower for 3 of them, by up to 0.3 eV (16%). It moved their changes of work function, which depend strongly on the packing, by about 0.14 eV (12%) on average, and by up to 1.6 eV."], "members": [{"member": "R–COOH → RCOO* + ½ H₂", "rev-vdW-DF2": -1.52, "r²SCAN+rVV10": -1.51, "optB88-vdW": -1.47, "BEEF-vdW": -1.33}, {"member": "R–OH → RO* + ½ H₂", "rev-vdW-DF2": -1.71, "r²SCAN+rVV10": -1.67, "optB88-vdW": -1.66, "BEEF-vdW": -1.53}, {"member": "R–PO(OH)₂ → RPO₃* + H₂", "rev-vdW-DF2": -1.22, "r²SCAN+rVV10": -1.08, "optB88-vdW": -1.14, "BEEF-vdW": -0.96}, {"member": "R–PO(OH)₂ → RPO₃H* + ½ H₂", "rev-vdW-DF2": -2.72, "r²SCAN+rVV10": -2.68, "optB88-vdW": -2.67, "BEEF-vdW": -2.49}, {"member": "R–SH → RS* + ½ H₂", "rev-vdW-DF2": -2.03, "r²SCAN+rVV10": -2.02, "optB88-vdW": -1.99, "BEEF-vdW": -1.84}, {"member": "R–SO₃H → RSO₃* + ½ H₂", "rev-vdW-DF2": -3.04, "r²SCAN+rVV10": -3.02, "optB88-vdW": -2.98, "BEEF-vdW": -2.81}], "agreement": {"margin": 0.3, "all methods": {"on_each_member's_sign": {"agree": 6, "disagree": 0}, "on_each_pair's_order": {"agree": 13, "disagree": 0, "too_close_to_tell": 2}}, "r²SCAN+rVV10 against rev-vdW-DF2": {"on_each_member's_sign": {"agree": 6, "disagree": 0}, "on_each_pair's_order": {"agree": 13, "disagree": 0, "too_close_to_tell": 2}, "mean_difference": 0.0433, "mean_absolute_difference_as_percent_of_the_mean_size": 2.1, "mean_absolute_difference_in_changes_between_members_as_percent_of_their_mean_size": 5.8}, "optB88-vdW against rev-vdW-DF2": {"on_each_member's_sign": {"agree": 6, "disagree": 0}, "on_each_pair's_order": {"agree": 13, "disagree": 0, "too_close_to_tell": 2}, "mean_difference": 0.055, "mean_absolute_difference_as_percent_of_the_mean_size": 2.7, "mean_absolute_difference_in_changes_between_members_as_percent_of_their_mean_size": 1.8}, "BEEF-vdW against rev-vdW-DF2": {"on_each_member's_sign": {"agree": 6, "disagree": 0}, "on_each_pair's_order": {"agree": 13, "disagree": 0, "too_close_to_tell": 2}, "mean_difference": 0.213, "mean_absolute_difference_as_percent_of_the_mean_size": 10.5, "mean_absolute_difference_in_changes_between_members_as_percent_of_their_mean_size": 4.3}}}]}